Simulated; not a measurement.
{"property": "how strain changes a point defect's energies", "host": "4H-SiC", "formula": "SiC", "defect": "As on a site of Si paired with Mg on a site of Si", "symbol": "As_Si–Mg_Si", "method": "Plane-wave PAW DFT, in a supercell of 400 sites with one k-point at Γ, Gaussian smearing of 0.01 eV and no symmetry, at 0 K and without vibrations, dispersion or spin–orbit coupling. Each charge starts from its own lowest site, structure and spin, which a search of many sites, rebonded shapes and random moves had found in r²SCAN and HSE06, without strain and with an older build. HSE06 relaxed the atoms to 0.005 eV/Å without strain, and to 0.01 at each strain of the series. DD-r²SCAN and r²SCAN each moved the atoms again, without strain. Each method has its own lattice and elastic constants, and its cutoff's middle is 390 eV in HSE06, 450 eV in DD-r²SCAN and 450 eV in r²SCAN. DD-r²SCAN is a dielectric-dependent global hybrid on r²SCAN, whose 15.1% of exact exchange is the inverse of r²SCAN's optical permittivity. G₀W₀ gives only the slope of the host's gap, on r²SCAN's orbitals and lattice and among 6×6×2 k-points. Each relaxed cell was searched for lower electronic states, with an open shell's net spin held. A strained one starts from the unstrained structure and magnetic order, so another form may come lower under strain. Dipoles come from the stress less the perfect supercell's, averaged over the defect's own symmetry. Charged formation energies have Kumagai and Oba's correction, with r²SCAN's static permittivity and its slope in the strain. Their dipoles take the band edge's own slope, in place of the program's estimated offset.", "known_error": "Against measurements, and as a share of their mean size, HSE06 missed the volumes of 12 dopants in Si, Ge, GaAs and diamond by 20% on average, the pressure shifts of 16 levels in Si, Ge, GaAs and InP by 19%, and the traceless dipoles of 6 defects in Si and diamond by 26%, with every clear sign right. Most of those levels' shifts are largely the band's own. No other host was checked, and so no oxide or nitride.", "definitions": "Strain and stress are positive in tension. The conventional cell's a lies along x and its b in the plane of x and y, and tensors are listed as xx, yy, zz, yz, xz and xy. The elastic dipole is minus the formation energy's slope in the strain, with the atoms' chemical potentials fixed. The relaxation volume is that energy's slope in the pressure, where 1 Å³ is 6.24 meV/GPa. It's the crystal's change of volume at a fixed number of sites. An atom's listed neighbours are only its nearest, and may leave out bonds that are over about a tenth longer. A charged defect's values depend on where its electrons go, and have the Fermi level tied to the valence band's top unless they name the conduction band. Where a strain splits either edge, dipoles and slopes take its mean, while the series takes the highest valence state and the lowest conduction one. Under biaxial strain the crystal is a film on the named plane with a free face, and under uniaxial stress a bar along the named direction with free sides, both by linear elasticity. Slopes are for the printed orientation under each equivalent plane or direction. The series takes at each sign the one that lowers the energy most, as if the defect could turn. Each charge is oriented and turned by itself, so the difference of two charges' printed slopes needn't be a level's. The values hold only for the printed form and its copies under the host's symmetry. Any form on an unlike site or along an unlike bond (basal instead of along c, or the reverse) wasn't strained, though it can lie close in energy and have slopes of the other sign.", "notes": [], "host_crystal": {"space_group": "P6_3mc", "a_b_c_Å": {"HSE06": [3.073, 3.073, 10.056], "DD-r²SCAN": [3.069, 3.069, 10.048], "r²SCAN": [3.078, 3.078, 10.077]}, "volume_per_atom_Å3": {"HSE06": 10.28, "DD-r²SCAN": 10.25, "r²SCAN": 10.33}, "bulk_modulus_GPa": {"HSE06": 233, "DD-r²SCAN": 235, "r²SCAN": 227}, "elastic_constants_in_HSE06_GPa": {"C11": 528, "C12": 115, "C13": 58, "C33": 577, "C44": 171, "C66": 207}, "band_gap_eV": {"HSE06": 3.15, "DD-r²SCAN": 3.51, "r²SCAN": 2.61}, "gap_under_pressure_meV_per_GPa": {"HSE06": 2.4, "DD-r²SCAN": 3.0, "r²SCAN": 2.2, "G₀W₀": 4.4}, "dipole_to_add_per_unit_charge_for_the_conduction_band_in_HSE06_eV": [-2.6, -2.6, 6.7, 0.0, 0.0, 0.0]}, "states": [{"charge": 1, "net_spin_μB": 2, "structure_in_HSE06": {"point_group_within_0.04_Å": "m", "in_words": "One Mg has 4 C at 2.07 to 2.11 Å, and lies on a site of Si, which in the perfect crystal has 4 neighbours at a mean 1.88 Å. One As has 4 C at 1.86 to 1.93 Å, and lies on a site of Si, which in the perfect crystal has 4 neighbours at a mean 1.89 Å. The largest moments, in μB, are 0.37 on C, 0.31 on C, 0.31 on C and 0.11 on Mg.", "nearest_atoms_Å": ["Mg -0.77 -0.45 -1.29", "As 0.77 0.45 1.29", "C -0.78 -0.45 0.78", "C 2.35 -0.45 0.63", "C 0.80 0.46 3.22", "C 0.79 2.26 0.63", "C 0.97 -1.43 -1.96", "C -2.50 -1.45 -1.97", "C -0.75 1.56 -1.96"]}, "Bader_charges_and_volumes_in_HSE06": "Mg +1.62 e and 5.2 Å³; As +1.48 e and 10.9 Å³; the perfect host's C -2.87 e and 16.3 Å³; the perfect host's Si +2.87 e and 4.3 Å³", "elastic_dipole_eV": {"HSE06": [13.1, 12.9, 14.4, 0.0, 0.0, 0.2], "DD-r²SCAN": [13.3, 13.0, 14.3, 0.0, 0.0, 0.2], "r²SCAN": [13.0, 12.9, 14.0, 0.0, 0.0, 0.1]}, "relaxation_volume_Å3": {"HSE06": 9.3, "DD-r²SCAN": 9.2, "r²SCAN": 9.4}, "relaxation_volume_with_the_Fermi_level_at_the_conduction_band_Å3": {"HSE06": 9.7, "DD-r²SCAN": 9.7, "r²SCAN": 9.8}, "slopes_of_the_formation_energy": {"meV_per_%_of_biaxial_strain": {"(0 0 1)": {"HSE06": -232, "DD-r²SCAN": -237, "r²SCAN": -235}}, "meV_per_%_of_strain_under_uniaxial_stress": {"[1 0 0], [1 1 0]": {"HSE06": -93, "DD-r²SCAN": -96, "r²SCAN": -95}, "[0 1 0]": {"HSE06": -89, "DD-r²SCAN": -91, "r²SCAN": -93}}}}, {"charge": 0, "net_spin_μB": 1, "structure_in_HSE06": {"point_group_within_0.04_Å": "1", "in_words": "One As has 4 C at 1.85 to 1.93 Å, and lies on a site of Si, which in the perfect crystal has 4 neighbours at a mean 1.88 Å. One Mg has 4 C at 2.06 to 2.17 Å, and lies on a site of Si, which in the perfect crystal has 4 neighbours at a mean 1.88 Å. The largest moments, in μB, are 0.44 on C.", "nearest_atoms_Å": ["As -0.75 -1.34 0.00", "Mg 0.75 1.34 0.00", "C 0.80 -0.61 -0.69", "C -0.79 -3.16 -0.62", "C -2.33 -0.43 -0.63", "C -0.77 -1.33 1.93", "C -0.93 2.32 -0.69", "C 0.78 1.34 2.07", "C 2.53 2.35 -0.71"]}, "Bader_charges_and_volumes_in_HSE06": "As +1.51 e and 10.6 Å³; Mg +1.63 e and 5.0 Å³", "elastic_dipole_eV": {"HSE06": [11.2, 15.1, 14.2, -0.1, 0.5, -1.8], "DD-r²SCAN": [11.4, 15.1, 14.2, -0.1, 0.5, -1.9], "r²SCAN": [10.2, 15.4, 14.2, -0.3, 0.4, -1.5]}, "relaxation_volume_Å3": {"HSE06": 9.3, "DD-r²SCAN": 9.3, "r²SCAN": 9.4}, "slopes_of_the_formation_energy": {"meV_per_%_of_biaxial_strain": {"(0 0 1)": {"HSE06": -235, "DD-r²SCAN": -240, "r²SCAN": -231}}, "meV_per_%_of_strain_under_uniaxial_stress": {"[1 0 0]": {"HSE06": -69, "DD-r²SCAN": -73, "r²SCAN": -61}, "[1 1 0]": {"HSE06": -86, "DD-r²SCAN": -87, "r²SCAN": -92}, "[0 1 0]": {"HSE06": -123, "DD-r²SCAN": -126, "r²SCAN": -124}}}}, {"charge": -1, "net_spin_μB": 0, "structure_in_HSE06": {"point_group_within_0.1_Å": "1", "in_words": "One As has 4 C at 1.84 to 1.93 Å, and lies on a site of Si, which in the perfect crystal has 4 neighbours at a mean 1.88 Å. One Mg has 4 C at 2.06 to 2.10 Å, and lies on a site of Si, which in the perfect crystal has 4 neighbours at a mean 1.88 Å.", "nearest_atoms_Å": ["As -0.77 -1.35 0.01", "Mg 0.77 1.35 -0.01", "C 0.78 -0.63 -0.69", "C -2.34 -0.44 -0.62", "C -0.78 -1.34 1.94", "C -0.81 -3.17 -0.61", "C 2.47 2.31 -0.68", "C -0.95 2.30 -0.68", "C 0.76 1.32 2.09"]}, "Bader_charges_and_volumes_in_HSE06": "As +1.52 e and 10.6 Å³; Mg +1.64 e and 4.9 Å³", "elastic_dipole_eV": {"HSE06": [12.9, 13.1, 15.2, -0.1, 0.2, 0.2], "DD-r²SCAN": [13.0, 13.2, 15.3, -0.2, 0.2, 0.2], "r²SCAN": [12.7, 12.9, 15.0, -0.2, 0.2, 0.2]}, "relaxation_volume_Å3": {"HSE06": 9.5, "DD-r²SCAN": 9.5, "r²SCAN": 9.6}, "relaxation_volume_with_the_Fermi_level_at_the_conduction_band_Å3": {"HSE06": 9.1, "DD-r²SCAN": 9.0, "r²SCAN": 9.2}, "slopes_of_the_formation_energy": {"meV_per_%_of_biaxial_strain": {"(0 0 1)": {"HSE06": -230, "DD-r²SCAN": -235, "r²SCAN": -229}}, "meV_per_%_of_strain_under_uniaxial_stress": {"[1 0 0], [0 1 0]": {"HSE06": -89, "DD-r²SCAN": -92, "r²SCAN": -90}, "[1 1 0]": {"HSE06": -94, "DD-r²SCAN": -96, "r²SCAN": -94}}}}], "levels": [{"transition": "(+1/0)", "notes": ["These charges' lowest forms are different centres, on unlike sites, along unlike axes or with their parts exchanged. So this level and its shifts hold only if the defect can move from one to the other."], "above_the_valence_band_eV": {"HSE06": 0.42, "DD-r²SCAN": 0.54, "r²SCAN": 0.2}, "growth_of_its_distance_from_the_valence_band_meV_per_GPa": {"HSE06": 0, "DD-r²SCAN": 0, "r²SCAN": 0}, "growth_of_its_distance_from_the_conduction_band_meV_per_GPa": {"HSE06": 2, "DD-r²SCAN": 3, "r²SCAN": 3}}, {"transition": "(0/-1)", "above_the_valence_band_eV": {"HSE06": 0.86, "DD-r²SCAN": 1.02, "r²SCAN": 0.58}, "growth_of_its_distance_from_the_valence_band_meV_per_GPa": {"HSE06": 1, "DD-r²SCAN": 1, "r²SCAN": 1}, "growth_of_its_distance_from_the_conduction_band_meV_per_GPa": {"HSE06": 1, "DD-r²SCAN": 2, "r²SCAN": 1}}], "agreement_of_the_methods": "Each of the defect's volumes and slopes has 3 methods. Of the 15 that aren't close to zero, they agree on every sign, and their range is a median 3% of the largest size.", "series_in_HSE06": {"hydrostatic_pressure": {"volume_change_%": [-1.5, 0.0, 1.5], "pressure_GPa": [3.6, 0.0, -3.38], "band_gap_eV": [3.154, 3.146, 3.137], "charge_+1": {"change_in_formation_energy_meV": [204, 0, -201], "the_same_at_the_conduction_band_meV": [212, 0, -210], "mean_distance_from_Mg_to_its_4_nearest_C_Å": [2.09, 2.103, 2.117], "mean_distance_from_As_to_its_4_nearest_C_Å": [1.903, 1.912, 1.922]}, "charge_0": {"change_in_formation_energy_meV": [204, 0, -201], "mean_distance_from_As_to_its_4_nearest_C_Å": [1.898, 1.907, 1.917], "mean_distance_from_Mg_to_its_4_nearest_C_Å": [2.081, 2.094, 2.108]}, "charge_-1": {"change_in_formation_energy_meV": [207, 0, -205], "mean_distance_from_As_to_its_4_nearest_C_Å": [1.895, 1.905, 1.914], "mean_distance_from_Mg_to_its_4_nearest_C_Å": [2.07, 2.083, 2.096]}, "(+1/0)_between_different_centres_above_the_valence_band_eV": [0.415, 0.416, 0.416], "(0/-1)_above_the_valence_band_eV": [0.861, 0.857, 0.853]}, "biaxial_strain_on_(0 0 1)": {"strain_%": [-2.0, -1.0, 0.0, 1.0, 2.0], "stress_GPa": [-13.71, -6.58, 0.0, 6.06, 11.62], "volume_change_per_unit_strain": 1.8, "band_gap_eV": [2.986, 3.073, 3.146, 3.145, 3.042], "rise_of_the_valence_top_beyond_its_mean_slope_meV": [14, 3, 0, 62, 158], "charge_+1": {"change_in_formation_energy_meV": [450, 229, 0, -177, -332], "the_same_at_the_conduction_band_meV": [290, 156, 0, -178, -436], "mean_distance_from_Mg_to_its_4_nearest_C_Å": [2.069, 2.086, 2.103, 2.121, 2.14], "mean_distance_from_As_to_its_4_nearest_C_Å": [1.888, 1.9, 1.912, 1.925, 1.938]}, "charge_0": {"change_in_formation_energy_meV": [449, 230, 0, -239, -487], "mean_distance_from_As_to_its_4_nearest_C_Å": [1.887, 1.897, 1.907, 1.917, 1.927], "mean_distance_from_Mg_to_its_4_nearest_C_Å": [2.061, 2.077, 2.094, 2.112, 2.13]}, "charge_-1": {"change_in_formation_energy_meV": [439, 225, 0, -293, -621], "mean_distance_from_As_to_its_4_nearest_C_Å": [1.885, 1.895, 1.905, 1.915, 1.925], "mean_distance_from_Mg_to_its_4_nearest_C_Å": [2.05, 2.066, 2.083, 2.099, 2.116]}, "(+1/0)_between_different_centres_above_the_valence_band_eV": [0.415, 0.416, 0.416, 0.353, 0.261], "(0/-1)_above_the_valence_band_eV": [0.847, 0.852, 0.857, 0.803, 0.722]}, "uniaxial_stress_along_[1 0 0]_unless_another_is_named": {"strain_%": [-1.0, 0.0, 1.0], "stress_GPa": [-5.12, 0.0, 4.87], "volume_change_per_unit_strain": 0.71, "band_gap_eV": [3.04, 3.146, 3.068], "rise_of_the_valence_top_beyond_its_mean_slope_meV": [55, 0, 50], "charge_+1": {"direction": ["[0 1 0]", null, "[1 0 0]"], "change_in_formation_energy_meV": [137, 0, -51], "the_same_at_the_conduction_band_meV": [31, 0, -129], "mean_distance_from_Mg_to_its_4_nearest_C_Å": [2.096, 2.103, 2.11], "mean_distance_from_As_to_its_4_nearest_C_Å": [1.908, 1.912, 1.917]}, "charge_0": {"direction": ["[1 0 0]", null, "[0 1 0]"], "change_in_formation_energy_meV": [60, 0, -125], "mean_distance_from_As_to_its_4_nearest_C_Å": [1.902, 1.907, 1.912], "mean_distance_from_Mg_to_its_4_nearest_C_Å": [2.087, 2.094, 2.101]}, "charge_-1": {"direction": ["[1 0 0]", null, "[1 1 0]"], "change_in_formation_energy_meV": [32, 0, -145], "mean_distance_from_As_to_its_4_nearest_C_Å": [1.9, 1.905, 1.908], "mean_distance_from_Mg_to_its_4_nearest_C_Å": [2.076, 2.083, 2.089]}, "(+1/0)_between_different_centres_above_the_valence_band_eV": [0.339, 0.416, 0.342], "(0/-1)_above_the_valence_band_eV": [0.829, 0.857, 0.836]}}, "run_times": ["HSE06 relaxation and search for lower states of the perfect supercell, in the DFT code (400 atoms): 36 s on one H200.", "HSE06 relaxation and search for lower states, in the DFT code, 3 runs (400 atoms): 35 to 53 s each on one H100.", "HSE06 relaxations and searches for lower states under strain of the perfect supercell, in the DFT code, 4 runs (400 atoms): 63 to 113 s each on one H200.", "HSE06 relaxations and searches for lower states under strain, in the DFT code, 3 runs (400 atoms): 217 to 251 s each on one H100.", "HSE06 relaxations and searches for lower states under strain of the perfect supercell, in the DFT code (400 atoms): 61 s on one H100.", "DD-r²SCAN relaxation and search for lower states of the perfect supercell, in the DFT code (400 atoms): 45 s on one H100.", "DD-r²SCAN relaxation and search for lower states, in the DFT code, 3 runs (400 atoms): 46 to 59 s each on one H100.", "r²SCAN relaxation and search for lower states of the perfect supercell, in the DFT code (400 atoms): 122 s on 16 vCPUs (AMD EPYC).", "r²SCAN relaxation and search for lower states, in the DFT code, 3 runs (400 atoms): 189 to 486 s each on 16 vCPUs (AMD EPYC 9755, Intel Xeon 6975P-C)."]}